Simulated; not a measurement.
{"series": "Adsorption of the hydrogen halides on bare monoclinic ZrO₂(-111), beyond DFT", "what_changes": "the halogen", "about": "These values are gathered from the members' own records, and the series may have further members that aren't given here. A pair of members is compared in the methods that have both. The methods disagree on it if two put it in opposite orders, each by more than any stated margin, and it's otherwise too close to tell if one is within that margin. Signs are counted likewise. A percentage is null where the mean size is within the margin. Agreement between methods doesn't show that they're right.", "quantities": [{"quantity": "adsorption energy, in eV", "methods_and_checks": ["Plane-wave PAW DFT, with one adsorbate in a periodic slab's cell. A learned potential proposed the poses, r²SCAN+rVV10 relaxed the best, and the other functionals took its lowest structure, which they relaxed again on metals and left as it was elsewhere, so another form may be lower in them. Each value is for the lowest structure found in which the adsorbate stays whole, counted from the clean slab and the free adsorbate, and is negative for binding. A member that reacted in every start, or in effect in its lowest structure, is missing. Reactions weren't searched for and no barrier was calculated, so a member with no remark on a lower product may be only metastable too. Members can also differ in their cell, as each one's coverage shows, and unlike surfaces in their slab's thickness and in how fully they're ended. The methods beyond DFT are single points on r²SCAN+rVV10's structures. The RPA takes the whole slab and PBEsol's orbitals, and rSE adds renormalised single excitations. A CCSD(T)-corrected value is RPA+rSE's on the slab, or failing that r²SCAN+rVV10's, plus CCSD(T)'s difference from it on a capped cluster."], "members": [{"member": "HF", "note": "0.8 per nm²; F bonded to the surface's Zr at 2.45 Å, hydrogen-bonded; the search also met a lower product of a reaction, at -2.10 eV in r²SCAN+rVV10; in r²SCAN+rVV10 its class is unchecked against measurements; in RPA+rSE its class is unchecked against measurements; a value beyond DFT has a doubt", "RPA+rSE": -0.36, "RPA": -0.2, "r²SCAN+rVV10": -0.43, "rev-vdW-DF2": -0.31, "RPBE-D3": -0.19, "HSE06-D3": -0.33, "ωB97M-V": -0.33}, {"member": "HBr", "note": "0.8 per nm²; Br bonded to the surface's Zr at 3.09 Å; the search also met a lower product of a reaction, at -2.24 eV in r²SCAN+rVV10; in r²SCAN+rVV10 its class is unchecked against measurements; in RPA+rSE its class is unchecked against measurements", "RPA+rSE": -0.49, "RPA": -0.38, "r²SCAN+rVV10": -0.47, "rev-vdW-DF2": -0.39, "RPBE-D3": -0.33, "HSE06-D3": -0.51, "ωB97M-V": -0.48}], "agreement": {"margin": 0.05, "all methods": {"on_each_member's_sign": {"agree": 2, "disagree": 0}, "on_each_pair's_order": {"agree": 0, "disagree": 0, "too_close_to_tell": 1}}, "RPA against RPA+rSE": {"on_each_member's_sign": {"agree": 2, "disagree": 0}, "on_each_pair's_order": {"agree": 1, "disagree": 0}, "mean_difference": 0.135, "mean_absolute_difference_as_percent_of_the_mean_size": 31.8, "mean_absolute_difference_in_changes_between_members_as_percent_of_their_mean_size": 38.5}, "r²SCAN+rVV10 against RPA+rSE": {"on_each_member's_sign": {"agree": 2, "disagree": 0}, "on_each_pair's_order": {"agree": 0, "disagree": 0, "too_close_to_tell": 1}, "mean_difference": -0.025, "mean_absolute_difference_as_percent_of_the_mean_size": 10.6, "mean_absolute_difference_in_changes_between_members_as_percent_of_their_mean_size": 69.2}, "rev-vdW-DF2 against RPA+rSE": {"on_each_member's_sign": {"agree": 2, "disagree": 0}, "on_each_pair's_order": {"agree": 1, "disagree": 0}, "mean_difference": 0.075, "mean_absolute_difference_as_percent_of_the_mean_size": 17.6, "mean_absolute_difference_in_changes_between_members_as_percent_of_their_mean_size": 38.5}, "RPBE-D3 against RPA+rSE": {"on_each_member's_sign": {"agree": 2, "disagree": 0}, "on_each_pair's_order": {"agree": 1, "disagree": 0}, "mean_difference": 0.165, "mean_absolute_difference_as_percent_of_the_mean_size": 38.8, "mean_absolute_difference_in_changes_between_members_as_percent_of_their_mean_size": 7.7}, "HSE06-D3 against RPA+rSE": {"on_each_member's_sign": {"agree": 2, "disagree": 0}, "on_each_pair's_order": {"agree": 1, "disagree": 0}, "mean_difference": 0.005, "mean_absolute_difference_as_percent_of_the_mean_size": 5.9, "mean_absolute_difference_in_changes_between_members_as_percent_of_their_mean_size": 38.5}, "ωB97M-V against RPA+rSE": {"on_each_member's_sign": {"agree": 2, "disagree": 0}, "on_each_pair's_order": {"agree": 1, "disagree": 0}, "mean_difference": 0.02, "mean_absolute_difference_as_percent_of_the_mean_size": 4.7, "mean_absolute_difference_in_changes_between_members_as_percent_of_their_mean_size": 15.4}}}]}